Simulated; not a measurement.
{"reaction": "MoCp2 + SiH2Cl2 → MoH(SiHCl2)Cp2", "what": "Oxidative addition in the gas: the metal inserts into the Si–H bond of SiH2Cl2.", "abbreviations": {"Cp": "cyclopentadienyl, C5H5"}, "about": "One reaction of two uncharged molecules in the gas. The first is a precursor for atomic layer or chemical vapour deposition, a fragment of one or the product of its earlier exchanges, and the other a co-reactant, etchant, by-product or radical that it may meet. Such reactions run where doses overlap, and are only analogues of those on a surface. The reaction was listed by rule, so the same pair may react faster in another way, and its molecules may never have been made. Each is taken as a monomer, though some, such as BH3 and many of Al's, dimerise. Formulas show which atoms are joined, and no multiple bonds.", "method": {"program": "PySCF 2.15.1, in Gaussian basis sets with density fitting. Elements beyond Kr have scalar-relativistic core potentials, and lighter ones no relativity.", "search": "The learned potential OrbMol-v2 searched each molecule's shapes, conformers and spins. It sought the path from random guesses with the bonds half made, and by drawing the free molecules together, and followed each saddle down on both sides. Isomers of one complex are taken to interconvert freely.", "structures": "The lowest few forms of each molecule and the lowest path's saddles were relaxed in ωB97X-D3(BJ), in def2-TZVP with def2-SVP on C and H. So were that path's intermediates, and the reactants' complex and the deepest one where the potential binds them by over 34 kJ/mol, in one whole spin. That functional also gave the harmonic vibrations (by finite differences), the dipoles, the Mayer bond orders and the Hirshfeld charges, whose free atoms are spherical, spin-restricted Hartree–Fock ones.", "energies": "Single points on those structures in def2-TZVPD, with no counterpoise correction. ωB97M-V is the main method, and each molecule has the spin that is lowest in it. Open shells are unrestricted, and so is a singlet saddle, pair's complex or molecule with a partly filled d shell, where ωB97X-D3(BJ) finds that lower. Those states were tested for stability only in that functional, from which the others start. The d⁰ molecules of Cr, Ru and Os were tested too, unless a doubt says otherwise, but are taken as open shells only where all four functionals prefer that by 8 kJ/mol or more, since exact exchange favours it. Other singlet molecules are restricted and untested. r²SCAN has no exact exchange, and usually puts barriers too low. Spin–orbit coupling is left out, but for the levels of free O, OH and halogen atoms, which are from separate first-order PBE0 runs in our DFT code.", "thermal_terms": "Ideal gases at 1 bar, of rigid rotors with unscaled harmonic vibrations, each in one conformer. The entropy of modes under about 100 cm⁻¹ is damped by Grimme's formula. All the methods share these terms.", "rates": "Transition-state theory from the free reactants over each saddle, with Eckart's tunnelling. That is in series with their meeting, as hard spheres 5 Å across, and with the products' parting, by detailed balance with such a meeting (or for a single product, with its falling apart at kT/h). They're forward rates, in the limit of high pressure, with any complex in a steady state. An error of 10 kJ/mol changes one eightfold at 300 °C. The shared entropies' error can be tenfold too, and isn't in the spread."}, "known_errors": ["Against measurements on small molecules, ωB97M-V missed three of our five marks. Its reaction enthalpies are off by 7 kJ/mol on average (8%) in 27 cases with no transition metal, which passed, and by 20 (24%) in 14 with one, which missed. Its 16 rates of abstraction are off threefold on average, which passed. Its 12 other rates are off twentyfold, and their changes between like cases by 106%, which missed. The worst are its only two of transition metals: Ti(NMe2)4 with NH3 is ten million times too slow, for no known reason, and Fe(CO)4 with H2, which changes spin, 20,000 times too fast. Its 20 activation energies are off by 7 kJ/mol (42%), which missed. In that order CCSD(T), which lacks that Ti case, is off by 6%, 16%, elevenfold, eightfold and 21%. Four more cases have no calculated rate. Nearly all the rates are of silanes and germanes, and none is of Mo, W, Ru, Rh or Ir, nor of an exchange between centres, a silylation, an addition to an oxo or a transfer of O.", "In 47 random cases with a rate, most of them small, a separate search from other random starts gave one over ten times higher in 1 (2%), by 300,000 times, and over ten times lower in 2.", "DFT refines only the potential's lowest saddle for a stage, unless that fails. "], "molecules": {"MoCp2": {"spin": "triplet", "other_spins_over_it_kJ_mol": {"singlet, as one determinant that mixes spins (⟨S²⟩ is 0.99 in ωB97M-V), so the pure spin's gap can be twice this": {"ωB97M-V": 22.6, "PW6B95-D3(BJ)": 20.4, "PBE0-D3(BJ)": 22.7, "r²SCAN-D4": 25.3}}, "charges_e": ["Mo +0.36"], "dipole_D": 0.05, "symmetry_number": 10}, "SiH2Cl2": {"spin": "singlet", "reacting_bonds": ["Si–H 1.47 Å, order 0.94"], "charges_e": ["Si +0.35"], "dipole_D": 1.23, "symmetry_number": 2}, "MoH(SiHCl2)Cp2": {"spin": "singlet", "reacting_bonds": ["Mo–Si 2.44 Å, order 0.91", "Mo–H 1.68 Å, order 0.76"], "charges_e": ["Mo +0.32"], "dipole_D": 5.96, "symmetry_number": 1}}, "the_parted_bond_in_the_product": "Si–H 2.33 Å, order 0.08", "reaction_enthalpy_at_298_K_kJ_mol": {"ωB97M-V": -174.9, "PW6B95-D3(BJ)": -188.6, "PBE0-D3(BJ)": -186.5, "r²SCAN-D4": -180.2, "range": "13.7 kJ/mol, 8% of their mean size", "signs": "agree"}, "of_which_zero_point_kJ_mol": 13.4, "reaction_entropy_at_298_K_J_mol_K": -192.9, "ωB97M-V_reaction_free_energy_at_1_bar_kJ_mol": {"100 °C": -103.0, "200 °C": -83.8, "300 °C": -64.9, "400 °C": -46.1}, "paths": [{"whole_spin": "singlet", "tries": 88, "path": "The lowest found. A lower one may exist.", "stages": [{"saddle_between": "the reactants' complex and the product, by descents in DFT", "imaginary_mode_cm-1": "227i", "enthalpy_over_the_free_reactants_at_298_K_kJ_mol": {"ωB97M-V": 20.8, "PW6B95-D3(BJ)": 8.1, "PBE0-D3(BJ)": 12.7, "r²SCAN-D4": 17.8, "range": "12.7 kJ/mol, 86% of their mean size", "signs": "agree"}, "of_which_zero_point_kJ_mol": 3.5, "entropy_at_298_K_J_mol_K": -178.9, "parting": ["Si–H 1.48 Å, order 0.83"], "forming": ["Mo–Si 3.29 Å, order 0.16", "Mo–H 2.39 Å, order 0.10"], "charge_on_the_first_reactants_atoms_e": 0.08, "spin_on_them": -0.08, "structure_Å": "Mo 0.00 0.00 0.00; C 0.32 2.05 -1.09; H -0.17 2.33 -2.03; C -0.20 2.27 0.22; H -1.12 2.81 0.46; C 0.75 1.75 1.16; H 0.68 1.82 2.25; C 1.85 1.21 0.41; H 2.75 0.77 0.83; C 1.57 1.40 -0.98; H 2.21 1.09 -1.80; C -1.09 -1.99 -0.61; H -1.71 -2.10 -1.50; C -1.53 -1.55 0.67; H -2.57 -1.35 0.96; C -0.40 -1.55 1.56; H -0.41 -1.33 2.62; C 0.74 -1.97 0.79; H 1.75 -2.10 1.17; C 0.31 -2.24 -0.54; H 0.94 -2.56 -1.37; Cl -4.50 -0.39 -1.43; Si -3.02 0.94 -0.92; H -1.78 0.43 -1.54; H -3.12 1.15 0.53; Cl -3.39 2.76 -1.80"}]}, {"whole_spin": "triplet", "tries": 280, "path": "The lowest found. A lower one may exist.", "stages": [{"imaginary_mode_cm-1": "225i", "enthalpy_over_the_free_reactants_at_298_K_kJ_mol": {"ωB97M-V": 9.2, "PW6B95-D3(BJ)": -9.3, "PBE0-D3(BJ)": -9.6, "r²SCAN-D4": -9.3, "range": "18.8 kJ/mol, 201% of their mean size", "signs": "differ"}, "of_which_zero_point_kJ_mol": 5.1, "entropy_at_298_K_J_mol_K": -181.3, "parting": ["Si–H 1.64 Å, order 0.55"], "forming": ["Mo–Si 2.52 Å, order 0.69", "Mo–H 1.98 Å, order 0.36"], "other_bonds_between_the_two": ["C–Si 2.80 Å, order 0.12"], "charge_on_the_first_reactants_atoms_e": 0.37, "spin_on_them": 1.82, "structure_Å": "Mo 0.00 0.00 0.00; C -0.03 1.57 -1.67; H -0.64 1.39 -2.55; C -0.44 2.31 -0.50; H -1.40 2.80 -0.37; C 0.68 2.39 0.38; H 0.67 2.86 1.36; C 1.74 1.64 -0.19; H 2.72 1.47 0.26; C 1.32 1.18 -1.48; H 1.93 0.61 -2.18; C -1.00 -1.83 -0.88; H -1.73 -1.74 -1.68; C -1.30 -1.84 0.52; H -2.30 -1.87 0.94; C -0.06 -1.98 1.22; H 0.05 -2.02 2.30; C 0.99 -2.05 0.26; H 2.05 -2.14 0.48; C 0.41 -1.98 -1.04; H 0.94 -2.02 -1.99; Cl -3.50 0.74 0.11; Si -1.89 0.71 1.51; H -0.30 0.58 1.88; H -2.43 -0.21 2.53; Cl -2.11 2.61 2.35"}], "lowest_complexes_found": [{"what": "the reactants' complex", "enthalpy_over_the_free_reactants_at_298_K_kJ_mol": {"ωB97M-V": -14.9, "PW6B95-D3(BJ)": -17.9, "PBE0-D3(BJ)": -16.9, "r²SCAN-D4": -13.7, "range": "4.2 kJ/mol, 26% of their mean size", "signs": "agree"}, "entropy_at_298_K_J_mol_K": -137.9, "parting": ["Si–H 1.47 Å, order 0.94"], "forming": ["Mo–Si 4.39 Å, order 0.00", "Mo–H 3.38 Å, order 0.00"], "charge_on_the_first_reactants_atoms_e": -0.02, "spin_on_them": 1.98}]}], "rates": {"whole_spin": "triplet", "°C": [100, 200, 300, 400], "log10_rate_constant_cm3_per_molecule_and_s": {"ωB97M-V": [-17.1, -16.7, -16.3, -16.0], "PW6B95-D3(BJ)": [-14.6, -14.6, -14.6, -14.6], "PBE0-D3(BJ)": [-14.5, -14.6, -14.6, -14.6], "r²SCAN-D4": [-14.6, -14.6, -14.6, -14.6], "range": [2.6, 2.1, 1.7, 1.4]}, "ωB97M-V_log10_chance_per_collision": [-7.6, -7.1, -6.8, -6.6], "ωB97M-V_limited_at_300_°C_by": "a saddle", "ωB97M-V_tunnelling_factor_at_the_highest_saddle": [1.0, 1.0, 1.0, 1.0]}, "doubts": ["A single product has to lose its energy in collisions, so at a reactor's low pressure the rate can be far lower, or the product may fall apart in another way.", "Some of these results are doubtful; see the notes after them."], "notes_on_the_results": {"doubts": ["The singlet saddle mixes spins (⟨S²⟩ is 0.96 in ωB97M-V, for 0), so one determinant describes it poorly, and nothing was projected out.", "The rate is the triplet path's, which the products in their lowest spins can reach only by a change of spin. That crossing wasn't calculated, and can make it far slower, unless they can first form in that spin at little cost."]}, "run_times": ["search over shapes, conformers and spins, with the learned potential OrbMol-v2, 2 runs (5 to 21 atoms): 13 to 271 s each on 4 vCPUs (AMD EPYC, Intel Xeon).", "ωB97X-D3(BJ) relaxations and vibrations, and single points in four functionals, in PySCF (21 atoms): 5,452 s on 8 vCPUs (AMD EPYC).", "ωB97X-D3(BJ) relaxations and vibrations, and single points in four functionals, in PySCF (5 atoms): 66 s on 4 vCPUs (AMD EPYC).", "search over shapes, conformers and spins, with the learned potential OrbMol-v2 (26 atoms): 194 s on 16 vCPUs (AMD EPYC).", "ωB97X-D3(BJ) relaxations and vibrations, and single points in four functionals, in PySCF (26 atoms): 5,115 s on 16 vCPUs (Intel Xeon).", "search for a reaction's path, with the learned potential OrbMol-v2, 3 runs (26 atoms): 711 to 1,999 s each on 16 vCPUs (AMD EPYC, Intel Xeon).", "ωB97X-D3(BJ) single points along a path, and a saddle search from its top, in PySCF (26 atoms): 24,349 s on 16 vCPUs (AMD EPYC).", "ωB97X-D3(BJ) saddle search and vibrations, and single points in four functionals, in PySCF (26 atoms): 6,065 s on 16 vCPUs (AMD EPYC).", "ωB97X-D3(BJ) relaxation of a complex, its vibrations, and single points in four functionals, in PySCF (26 atoms): 6,657 s on 16 vCPUs (AMD EPYC)."]}